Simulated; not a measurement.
{"property": "how strain changes a point defect's energies", "host": "bixbyite Y2O3", "formula": "Y2O3", "defect": "a vacancy of O paired with a vacancy of Y", "symbol": "v_O–v_Y", "method": "Plane-wave PAW DFT, in a supercell of 160 sites with one k-point away from Γ, Gaussian smearing of 0.01 eV and no symmetry, at 0 K and without vibrations, dispersion or spin–orbit coupling. Each charge starts from its own lowest site, structure and spin, which a search of many sites, rebonded shapes and random moves had found in r²SCAN and HSE06, without strain and with an older build. HSE06 relaxed the atoms to 0.005 eV/Å without strain, and to 0.01 at each strain of the series. DD-r²SCAN and r²SCAN each moved the atoms again, without strain. Each method has its own lattice and elastic constants, and its cutoff's middle is 510 eV in HSE06, 570 eV in DD-r²SCAN and 570 eV in r²SCAN. DD-r²SCAN is a dielectric-dependent global hybrid on r²SCAN, whose 26.7% of exact exchange is the inverse of r²SCAN's optical permittivity. Each relaxed cell was searched for lower electronic states, with an open shell's net spin held. A strained one starts from the unstrained structure and magnetic order, so another form may come lower under strain. Dipoles come from the stress less the perfect supercell's, averaged over the defect's own symmetry. Charged formation energies have Kumagai and Oba's correction, with r²SCAN's static permittivity and its slope in the strain. Their dipoles take the band edge's own slope, in place of the program's estimated offset.", "known_error": "Against measurements, and as a share of their mean size, HSE06 missed the volumes of 12 dopants in Si, Ge, GaAs and diamond by 20% on average, the pressure shifts of 16 levels in Si, Ge, GaAs and InP by 19%, and the traceless dipoles of 6 defects in Si and diamond by 26%, with every clear sign right. Most of those levels' shifts are largely the band's own. No other host was checked, and so no oxide or nitride.", "definitions": "Strain and stress are positive in tension. The conventional cell's a lies along x and its b in the plane of x and y, and tensors are listed as xx, yy, zz, yz, xz and xy. The elastic dipole is minus the formation energy's slope in the strain, with the atoms' chemical potentials fixed. The relaxation volume is that energy's slope in the pressure, where 1 Å³ is 6.24 meV/GPa. It's the crystal's change of volume at a fixed number of sites. An atom's listed neighbours are only its nearest, and may leave out bonds that are over about a tenth longer. So these volumes and the series leave out the new site that a vacancy's atom may take elsewhere, which its formation volume and enthalpy would include. A charged defect's values depend on where its electrons go, and have the Fermi level tied to the valence band's top unless they name the conduction band. Where a strain splits either edge, dipoles and slopes take its mean, while the series takes the highest valence state and the lowest conduction one. Under biaxial strain the crystal is a film on the named plane with a free face, and under uniaxial stress a bar along the named direction with free sides, both by linear elasticity. Slopes are for the printed orientation under each equivalent plane or direction. The series takes at each sign the one that lowers the energy most, as if the defect could turn. Each charge is oriented and turned by itself, so the difference of two charges' printed slopes needn't be a level's. The values hold only for the printed form and its copies under the host's symmetry. Any form on an unlike site or along an unlike bond wasn't strained, though it can lie close in energy and have slopes of the other sign.", "notes": ["By the search it can also take the charge +2 and +3, at which it wasn't strained.", "All the methods share a supercell and k-point that needn't have the host's symmetry. Where an unpaired electron has nearly equal orbitals to choose from, that can pick one or turn the dipole.", "In DD-r²SCAN the program doubted the state or energy of the charge -3 (replaced_spins).", "In r²SCAN the program doubted the state or energy of the charge -3 (replaced_spins)."], "host_crystal": {"space_group": "Ia-3", "a_b_c_Å": {"HSE06": [10.587, 10.587, 10.587], "DD-r²SCAN": [10.566, 10.566, 10.566], "r²SCAN": [10.609, 10.609, 10.609]}, "volume_per_atom_Å3": {"HSE06": 14.83, "DD-r²SCAN": 14.75, "r²SCAN": 14.93}, "bulk_modulus_GPa": {"HSE06": 149, "DD-r²SCAN": 156, "r²SCAN": 149}, "elastic_constants_in_HSE06_GPa": {"C11": 226, "C12": 110, "C44": 76}, "band_gap_eV": {"HSE06": 5.69, "DD-r²SCAN": 6.87, "r²SCAN": 4.67}, "gap_under_pressure_meV_per_GPa": {"HSE06": 28.9, "DD-r²SCAN": 29.2, "r²SCAN": 27.2}, "dipole_to_add_per_unit_charge_for_the_conduction_band_in_HSE06_eV": [4.3, 4.3, 4.3, 0.0, 0.0, 0.0]}, "states": [{"charge": -1, "net_spin_μB": 0, "structure_in_HSE06": {"point_group_within_0.1_Å": "1", "in_words": "A site of Y, which in the perfect crystal has 6 neighbours at a mean 2.28 Å, is empty, with 1 O at 2.40 Å and 4 O at 2.56 to 2.62 Å from its middle. A site of O, which in the perfect crystal has 4 neighbours at a mean 2.28 Å, is empty, with 3 Y at 2.49 to 2.52 Å from its middle. The host's other largest moves are O by 0.36 Å and O by 0.35 Å.", "nearest_atoms_Å": ["O -1.62 -0.95 1.78", "Y -0.62 -2.30 -2.21", "Y 2.31 -2.33 0.32", "Y 1.89 0.59 -2.17", "O 1.17 2.10 -0.85", "O 1.03 1.80 2.42", "O -2.20 2.23 1.99", "O -2.04 1.80 -1.31"]}, "elastic_dipole_eV": {"HSE06": [7.5, 7.7, 5.8, -3.4, 4.1, 2.3], "DD-r²SCAN": [7.4, 7.8, 5.6, -3.7, 4.5, 2.6], "r²SCAN": [6.9, 7.2, 5.3, -3.5, 4.3, 2.4]}, "relaxation_volume_Å3": {"HSE06": 7.5, "DD-r²SCAN": 7.1, "r²SCAN": 7.0}, "relaxation_volume_with_the_Fermi_level_at_the_conduction_band_Å3": {"HSE06": 2.9, "DD-r²SCAN": 2.4, "r²SCAN": 2.6}, "slopes_of_the_formation_energy": {"meV_per_%_of_biaxial_strain": {"(0 0 1)": {"HSE06": -95, "DD-r²SCAN": -95, "r²SCAN": -89}, "(0 1 0)": {"HSE06": -57, "DD-r²SCAN": -52, "r²SCAN": -49}, "(1 0 0)": {"HSE06": -62, "DD-r²SCAN": -60, "r²SCAN": -56}}, "meV_per_%_of_strain_under_uniaxial_stress": {"[1 1 0], [0 1 -1]": {"HSE06": -66, "DD-r²SCAN": -69, "r²SCAN": -64}, "[1 -1 0]": {"HSE06": -10, "DD-r²SCAN": -7, "r²SCAN": -7}, "[1 0 -1]": {"HSE06": 26, "DD-r²SCAN": 33, "r²SCAN": 32}, "[1 0 1]": {"HSE06": -72, "DD-r²SCAN": -75, "r²SCAN": -71}, "[0 1 1]": {"HSE06": 16, "DD-r²SCAN": 19, "r²SCAN": 19}}}}, {"charge": -2, "net_spin_μB": 1, "structure_in_HSE06": {"point_group_within_0.04_Å": "1", "in_words": "A site of O, which in the perfect crystal has 4 neighbours at a mean 2.28 Å, is empty, with 3 Y at 2.33 to 2.42 Å from its middle. A site of Y, which in the perfect crystal has 6 neighbours at a mean 2.28 Å, is empty, with 5 O at 2.59 to 2.63 Å from its middle. The host's other largest moves are O by 0.36 Å, O by 0.35 Å, O by 0.34 Å and O by 0.34 Å. The largest moments, in μB, are 0.29 on Y, 0.27 on Y and 0.17 on Y.", "nearest_atoms_Å": ["Y 1.96 -0.56 -2.35", "Y 1.58 2.16 0.80", "Y -0.82 1.84 -1.98", "O 0.52 1.02 2.34", "O -2.25 1.19 -0.58", "O 0.79 -2.22 1.95", "O -2.46 -1.78 2.22", "O -2.00 -2.05 -1.04"]}, "elastic_dipole_eV": {"HSE06": [10.5, 8.8, 9.3, 3.2, -2.2, -3.4], "DD-r²SCAN": [10.7, 8.9, 9.4, 3.4, -2.4, -3.8], "r²SCAN": [9.9, 8.2, 8.7, 3.1, -2.2, -3.5]}, "relaxation_volume_Å3": {"HSE06": 10.3, "DD-r²SCAN": 9.9, "r²SCAN": 9.6}, "relaxation_volume_with_the_Fermi_level_at_the_conduction_band_Å3": {"HSE06": 1.0, "DD-r²SCAN": 0.6, "r²SCAN": 0.9}, "slopes_of_the_formation_energy": {"meV_per_%_of_biaxial_strain": {"(0 0 1)": {"HSE06": -102, "DD-r²SCAN": -101, "r²SCAN": -93}, "(0 1 0)": {"HSE06": -112, "DD-r²SCAN": -112, "r²SCAN": -103}, "(1 0 0)": {"HSE06": -79, "DD-r²SCAN": -76, "r²SCAN": -70}}, "meV_per_%_of_strain_under_uniaxial_stress": {"[1 1 0]": {"HSE06": 0, "DD-r²SCAN": 5, "r²SCAN": 4}, "[1 -1 0]": {"HSE06": -82, "DD-r²SCAN": -87, "r²SCAN": -79}, "[1 0 -1], [0 1 1]": {"HSE06": -71, "DD-r²SCAN": -73, "r²SCAN": -67}, "[1 0 1]": {"HSE06": -18, "DD-r²SCAN": -16, "r²SCAN": -15}, "[0 1 -1]": {"HSE06": 7, "DD-r²SCAN": 9, "r²SCAN": 9}}}}, {"charge": -3, "net_spin_μB": 0, "structure_in_HSE06": {"point_group_within_0.1_Å": "1", "in_words": "A site of O, which in the perfect crystal has 4 neighbours at a mean 2.28 Å, is empty, with 3 Y at 2.27 to 2.33 Å from its middle. A site of Y, which in the perfect crystal has 6 neighbours at a mean 2.28 Å, is empty, with 5 O at 2.62 to 2.65 Å from its middle. The host's other largest moves are O by 0.37 Å, O by 0.37 Å, O by 0.35 Å and O by 0.35 Å.", "nearest_atoms_Å": ["Y 1.95 -0.51 -2.30", "Y 1.61 2.12 0.76", "Y -0.76 1.80 -1.94", "O -2.45 -1.79 2.22", "O -2.26 1.20 -0.58", "O 0.53 1.03 2.38", "O -2.02 -2.06 -1.04", "O 0.80 -2.25 1.97"]}, "elastic_dipole_eV": {"HSE06": [12.9, 13.5, 12.9, 4.4, -3.5, -4.0], "DD-r²SCAN": [13.1, 13.5, 13.3, 4.7, -3.7, -4.3], "r²SCAN": [12.4, 12.8, 12.4, 4.4, -3.5, -4.0]}, "relaxation_volume_Å3": {"HSE06": 14.1, "DD-r²SCAN": 13.7, "r²SCAN": 13.4}, "relaxation_volume_with_the_Fermi_level_at_the_conduction_band_Å3": {"HSE06": 0.2, "DD-r²SCAN": -0.4, "r²SCAN": 0.4}, "slopes_of_the_formation_energy": {"meV_per_%_of_biaxial_strain": {"(0 0 1), (1 0 0)": {"HSE06": -138, "DD-r²SCAN": -135, "r²SCAN": -127}, "(0 1 0)": {"HSE06": -127, "DD-r²SCAN": -130, "r²SCAN": -119}}, "meV_per_%_of_strain_under_uniaxial_stress": {"[1 1 0]": {"HSE06": -7, "DD-r²SCAN": -2, "r²SCAN": -3}, "[1 -1 0]": {"HSE06": -103, "DD-r²SCAN": -105, "r²SCAN": -99}, "[1 0 -1]": {"HSE06": -93, "DD-r²SCAN": -97, "r²SCAN": -90}, "[1 0 1]": {"HSE06": -9, "DD-r²SCAN": -9, "r²SCAN": -6}, "[0 1 -1]": {"HSE06": -2, "DD-r²SCAN": 1, "r²SCAN": 1}, "[0 1 1]": {"HSE06": -109, "DD-r²SCAN": -112, "r²SCAN": -103}}}}], "levels": [{"transition": "(-1/-2)", "notes": ["These charges' lowest forms are different centres, on unlike sites, along unlike axes or with their parts exchanged. So this level and its shifts hold only if the defect can move from one to the other."], "above_the_valence_band_eV": {"HSE06": 4.37, "DD-r²SCAN": 5.02, "r²SCAN": 3.57}, "growth_of_its_distance_from_the_valence_band_meV_per_GPa": {"HSE06": 17, "DD-r²SCAN": 18, "r²SCAN": 17}, "growth_of_its_distance_from_the_conduction_band_meV_per_GPa": {"HSE06": 12, "DD-r²SCAN": 12, "r²SCAN": 11}}, {"transition": "(-2/-3)", "above_the_valence_band_eV": {"HSE06": 5.43, "DD-r²SCAN": 6.24, "r²SCAN": 4.67}, "growth_of_its_distance_from_the_valence_band_meV_per_GPa": {"HSE06": 24, "DD-r²SCAN": 23, "r²SCAN": 24}, "growth_of_its_distance_from_the_conduction_band_meV_per_GPa": {"HSE06": 5, "DD-r²SCAN": 6, "r²SCAN": 3}}], "agreement_of_the_methods": "Each of the defect's volumes and slopes has 3 methods. Of the 30 that aren't close to zero, they agree on every sign, and their range is a median 8% of the largest size. They agree on the order of the charges' volumes.", "series_in_HSE06": {"hydrostatic_pressure": {"volume_change_%": [-1.5, 0.0, 1.5], "pressure_GPa": [2.31, 0.0, -2.16], "band_gap_eV": [5.75, 5.685, 5.621], "charge_-1": {"change_in_formation_energy_meV": [96, 0, -114], "mean_distance_from_an_empty_site_of_Y_to_its_neighbours_Å": [2.531, 2.56, 2.587], "mean_distance_from_an_empty_site_of_O_to_its_neighbours_Å": [2.485, 2.506, 2.526]}, "charge_-2": {"change_in_formation_energy_meV": [133, 0, -151], "mean_distance_from_an_empty_site_of_O_to_its_neighbours_Å": [2.347, 2.372, 2.396], "mean_distance_from_an_empty_site_of_Y_to_its_neighbours_Å": [2.577, 2.611, 2.643]}, "charge_-3": {"change_in_formation_energy_meV": [188, 0, -203], "mean_distance_from_an_empty_site_of_O_to_its_neighbours_Å": [2.284, 2.307, 2.33], "mean_distance_from_an_empty_site_of_Y_to_its_neighbours_Å": [2.595, 2.629, 2.662]}, "(-1/-2)_between_different_centres_above_the_valence_band_eV": [4.406, 4.37, 4.333], "(-2/-3)_above_the_valence_band_eV": [5.482, 5.426, 5.374]}, "biaxial_strain_on_(0 0 1)_unless_another_is_named": {"strain_%": [-2.0, -1.0, 0.0, 1.0, 2.0], "stress_GPa": [-4.82, -2.34, 0.0, 2.22, 4.31], "volume_change_per_unit_strain": 1.02, "band_gap_eV": [5.732, 5.714, 5.685, 5.617, 5.537], "rise_of_the_valence_top_beyond_its_mean_slope_meV": [33, 13, 0, 23, 56], "charge_-1": {"plane": ["(0 1 0)", "(0 1 0)", null, "(0 0 1)", "(0 0 1)"], "change_in_formation_energy_meV": [3, 25, 0, -137, -319], "mean_distance_from_an_empty_site_of_Y_to_its_neighbours_Å": [2.528, 2.543, 2.56, 2.581, 2.602], "mean_distance_from_an_empty_site_of_O_to_its_neighbours_Å": [2.484, 2.495, 2.506, 2.523, 2.541]}, "charge_-2": {"plane": ["(1 0 0)", "(1 0 0)", null, "(0 1 0)", "(0 1 0)"], "change_in_formation_energy_meV": [21, 34, 0, -176, -410], "mean_distance_from_an_empty_site_of_O_to_its_neighbours_Å": [2.342, 2.357, 2.372, 2.393, 2.415], "mean_distance_from_an_empty_site_of_Y_to_its_neighbours_Å": [2.578, 2.595, 2.611, 2.64, 2.671]}, "charge_-3": {"plane": ["(0 1 0)", "(0 1 0)", null, "(0 0 1)", "(0 0 1)"], "change_in_formation_energy_meV": [71, 67, 0, -221, -503], "mean_distance_from_an_empty_site_of_O_to_its_neighbours_Å": [2.272, 2.289, 2.307, 2.32, 2.334], "mean_distance_from_an_empty_site_of_Y_to_its_neighbours_Å": [2.572, 2.6, 2.629, 2.655, 2.681]}, "(-1/-2)_between_different_centres_above_the_valence_band_eV": [4.388, 4.379, 4.37, 4.33, 4.279], "(-2/-3)_above_the_valence_band_eV": [5.477, 5.459, 5.426, 5.382, 5.333]}, "uniaxial_stress_along_[1 1 0]_unless_another_is_named": {"strain_%": [-1.0, 0.0, 1.0], "stress_GPa": [-1.86, 0.0, 1.8], "volume_change_per_unit_strain": 0.41, "band_gap_eV": [5.696, 5.685, 5.658], "rise_of_the_valence_top_beyond_its_mean_slope_meV": [5, 0, 8], "charge_-1": {"direction": ["[1 0 -1]", null, "[1 0 1]"], "change_in_formation_energy_meV": [-40, 0, -85], "mean_distance_from_an_empty_site_of_Y_to_its_neighbours_Å": [2.553, 2.56, 2.566], "mean_distance_from_an_empty_site_of_O_to_its_neighbours_Å": [2.5, 2.506, 2.509]}, "charge_-2": {"direction": ["[0 1 -1]", null, "[1 -1 0]"], "change_in_formation_energy_meV": [-26, 0, -106], "mean_distance_from_an_empty_site_of_O_to_its_neighbours_Å": [2.371, 2.372, 2.381], "mean_distance_from_an_empty_site_of_Y_to_its_neighbours_Å": [2.607, 2.611, 2.626]}, "charge_-3": {"direction": ["[0 1 -1]", null, "[0 1 1]"], "change_in_formation_energy_meV": [-23, 0, -142], "mean_distance_from_an_empty_site_of_O_to_its_neighbours_Å": [2.305, 2.307, 2.317], "mean_distance_from_an_empty_site_of_Y_to_its_neighbours_Å": [2.625, 2.629, 2.636]}, "(-1/-2)_between_different_centres_above_the_valence_band_eV": [4.384, 4.37, 4.349], "(-2/-3)_above_the_valence_band_eV": [5.429, 5.426, 5.39]}}, "run_times": ["HSE06 relaxation and search for lower states of the perfect supercell, in the DFT code (160 atoms): 39 s on one H200.", "HSE06 relaxation and search for lower states, in the DFT code, 3 runs (158 atoms): 34 to 67 s each on one H200.", "HSE06 relaxations and searches for lower states under strain of the perfect supercell, in the DFT code, 6 runs (160 atoms): 62 to 134 s each on one H200.", "HSE06 relaxations and searches for lower states under strain of the perfect supercell, in the DFT code, 3 runs (160 atoms): 72 to 123 s each on one H100.", "HSE06 relaxations and searches for lower states under strain, in the DFT code, 3 runs (158 atoms): 201 to 364 s each on one H200.", "DD-r²SCAN relaxation and search for lower states of the perfect supercell, in the DFT code (160 atoms): 51 s on one H200.", "DD-r²SCAN relaxation and search for lower states, in the DFT code, 3 runs (158 atoms): 62 to 329 s each on one H200.", "r²SCAN relaxation and search for lower states of the perfect supercell, in the DFT code (160 atoms): 117 s on 16 vCPUs (AMD EPYC).", "r²SCAN relaxation and search for lower states, in the DFT code, 3 runs (158 atoms): 178 to 1,522 s each on 16 vCPUs (AMD EPYC)."]}